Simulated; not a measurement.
{"formula": "Rb4PoO4", "space_group": "P-1", "property": "orbital make-up of the electronic states", "method": {"name": "r²SCAN, with Löwdin's projections of the states", "program": "our DFT code", "known_error": "In our tests on 61 crystals, our DFT code and VASP agreed within 0.05 eV on a centre and 1 point on a share nine times in ten, but another choice of orbitals often changes a share by 10 to 60% of itself, and typically moves a centre by 0.1 eV, or by 0.3 for an early metal's d and 0.7 for a metal's p."}, "notes": ["Our DFT code projects the states on free atoms' orbitals, made orthogonal by Löwdin's method, and our own script averages over energy, so counts and shares are approximate.", "A shell's centre is the mean energy of the middle 80% of its filled states, over all its element's atoms, and its marks are the means around their 10% and 90% points. Its count includes its share of the bonds, so a formally empty shell has one too.", "What a shell has below the lowest energy that is counted, as in the 2s bands of N, O and F, is left out, so its count can be short.", "Energies are from the valence-band top, and states are counted down to −12 eV, or −17 for Rb 4p. A shell may have gaps between its marks, so its centre is a mean and needn't be a level. Weight in a distant band can pull a mark far out, and the centre too.", "The shares of the highest filled and the lowest empty state are means over any states that are degenerate with them. Those within 0.3 eV can differ, since a flatter band nearby can outweigh that state.", "These states are calculated without spin–orbit coupling, which would split Po 6p and Rb 4p.", "The remaining notes are on the crystal's structure and ground state.", "Nearly all the compounds of Po from which the hull is built are copies of like elements' compounds, so a missing competing phase is likelier than usual.", "With spin–orbit coupling a gap in r²SCAN is usually too narrow, so it needn't be nearer the real one than the gap without."], "caution": "Some of these results are doubtful; see the notes after them.", "structure": {"cell": {"a": 6.955, "b": 7.03, "c": 10.243, "alpha": 74.67, "beta": 70.93, "gamma": 64.51}, "sites": [["Rb", "2i", -0.0013, 0.2248, 0.0526], ["Rb", "2i", 0.07, 0.263, 0.667], ["Rb", "2i", 0.2605, 0.7321, 0.5387], ["Rb", "2i", 0.4616, 0.7011, 0.1226], ["Po", "2i", 0.3621, 0.1841, 0.2742], ["O", "2i", 0.1456, 0.028, 0.2961], ["O", "2i", 0.2175, 0.4249, 0.136], ["O", "2i", 0.3285, 0.4128, 0.3947], ["O", "2i", 0.3401, 0.9438, 0.8711]], "relaxed_in": "r²SCAN", "starting_structure": "a guess, made by putting other elements into another crystal's structure, with its cell estimated from like compounds, by learned potentials and a fit to DFT's volumes"}, "values": {"filled_shells": {"Rb 4p": {"electrons_per_atom": 5.9, "centre_eV": -10.96, "lower_mark_eV": -11.4, "upper_mark_eV": -10.6}, "Po 6p": {"electrons_per_atom": 2.0, "centre_eV": -4.12, "lower_mark_eV": -4.5, "upper_mark_eV": -3.1}, "O 2p": {"electrons_per_atom": 5.2, "centre_eV": -2.0, "lower_mark_eV": -4.2, "upper_mark_eV": -0.8}}, "shares_within_0.3_eV_of_the_valence_band_top_percent": {"O 2p": 79, "Po 6p": 4, "the rest": 18}, "shares_within_0.3_eV_of_the_conduction_band_bottom_percent": {"O 2p": 27, "Po 6p": 23, "the rest": 49}, "shares_of_the_highest_filled_state_percent": {"O 2p": 80, "Po 6p": 4, "the rest": 16}, "shares_of_the_lowest_empty_state_percent": {"O 2p": 27, "Po 6p": 22, "the rest": 50}}, "ground_state": {"method": "r²SCAN", "program": "our DFT code", "energy_above_hull_meV_per_atom": 0, "magnetic_order": "none"}, "notes_on_the_results": {"notes": ["The highest energy at which Rb 4p holds most of the states is −10.51 eV, and the next band begins 6.15 eV above that.", "The rest of the states lies in shells that aren't named, such as most elements' outer s, or in no orbital, as between the atoms. At the conduction-band bottom it is so large that the named shells are a poor description. Most metals' empty p shells aren't projected on, so their neighbours' counts and shares take in part of that weight.", "The remaining notes are on the crystal's structure and ground state.", "Spin–orbit coupling narrows the gap in r²SCAN little, if at all. In our tests on such compounds of Pb, Bi or Po, that gap was typically 20 to 30% narrower than HSE06's, which may itself be too wide."]}, "run_times": {"this_property": ["Our DFT code, r²SCAN single point with density of states (18 atoms, 48 k-points, 486-point k-mesh for the density of states): 2.3 min on 16 vCPUs (Intel Xeon)."]}}